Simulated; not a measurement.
{"subject": "Diffusion of Ti along the coincidence interface of Mo(110) with Ti-terminated TiN(111)", "series": ["Solutes and the host's own atoms diffusing along the coincidence interface of Mo(110) with Ti-terminated TiN(111), in which the moving element changes", "Diffusion of Ti along interfaces of Mo (bcc), in which the liner or cap changes"], "method": "Plane-wave PAW r²SCAN in our DFT code, at a cutoff of 510 eV, with no spin–orbit coupling, zero-point energy, tunnelling or entropy. The periodic cell has 175 sites and one defect, 7.7 Å from its images. Its size is fixed, as are the atoms at its second interface, 13.5 Å away through the Mo and 9.6 Å on the other side. The perfect crystal's cell has 128 sites, and meshes that are about as dense. A learned potential proposed the defect's forms and the hops between them, some of several atoms at once, from 4.5 Å into the Mo, where heights are negative, to 1.0 Å beyond the interface. The guest wasn't tried on the sites of the TiN or inside that, where it may lie lower. An optimiser of ours then relaxed on r²SCAN's forces the forms that might be lowest, and the forms and saddles of the lowest routes, aiming at 0.03 eV/Å, on 4 k-points and with a Gaussian smearing of 0.25 eV. Those runs had no spin. Hops in which atoms pass from site to site in a ring round the cell were left out. Each relaxed hop was traced from end to end, in steps that move no atom by more than about 1 Å, so a short one may have no points but its ends and its top. No frequencies were calculated. Each energy is a single point on 24 k-points, with a search for lower electronic states, extrapolated from a smearing of 0.15 eV. There the program solves a few k-points and interpolates to the rest, and the search's trials take a coarser mesh. The other methods are such single points on r²SCAN's deciding structures, on 24 k-points, scaled to their own volume of Mo: PBEsol (480 eV, lengths × 0.9932) and RPBE (480 eV, lengths × 1.008). Lengths, charges and moments are r²SCAN's. A route is a chain of hops that carries Ti on without end, at least partly along the named direction, and its migration barrier is its highest point over that defect's lowest form. A guest and its vacancy or extra atom travel together, within about half the cell's width, so routes on which they part are left out. Each activation energy counts from the lowest state in its own cell, so where the interface binds the mover it can have a higher one than the crystal and still carry more. An activation energy adds the cost of forming that defect from the lowest state of Ti in the same cell, with the host's atoms taken from or given to the perfect crystal.", "known_errors": "In random cases without a gap, a second search, twice as hard and on another potential, changed the easiest direction's value by 0.03 eV on average (2% of the mean value), and by over 0.1 eV in 4 of 32, and the other direction's by 0.02 eV on average (1% of the mean value), and by over 0.1 eV in 3 of 32. In tests, mostly of metals' grain boundaries, a new search in a cell of about twice the area changed the easiest direction's value by 0.15 eV on average (8% of the mean value), and by over 0.1 eV in 7 of 12, and the other direction's by 0.13 eV on average (6% of the mean value), and by over 0.1 eV in 3 of 11. One ordered boundary or interface at 0 K isn't a real one, which is more disordered and has many routes.", "lab_check": "This sort missed its lab check, of activation energies along wires' interfaces. Differences between liners or caps were off by 0.39 eV, or 128% of their measured size. Real liners and caps are often amorphous, and ours are crystals.", "clean_interface": {"method": "r²SCAN", "surface_cells_of_wire_and_partner": [14, 13], "angle_between_their_shortest_lattice_vectors_deg": 0.8, "wire_strain_percent": 0, "partner_principal_strains_percent": [0.2, -2.7], "wire_thickness_A": 13.5, "partner_thickness_A": 9.7, "wire_atoms_in_a_full_layer": 14, "wire_atoms_added_at_the_interface": 0, "wires_outer_layers": [{"atoms": 14, "spacing_from_the_partners_first_layer_A": 2.35}], "pairs_across_the_interface": {"Mo-N": {"shortest_A": 3.59}, "Mo-Ti": {"shortest_A": 2.71, "within_3.77_A": {"pairs_per_nm2": 51.9, "mean_A": 3.07}}}, "work_of_separation_J_m2": 5.09, "work_of_parting_one_layer_within_the_wire_J_m2": 6.05, "found_by": "learned potentials' searches over translations and the number of the wire's atoms, with the lowest forms relaxed in r²SCAN. The orientation and termination were chosen, and the interface was kept sharp."}, "in_the_perfect_crystal": [{"defect": "Ti on a site", "searched": {"PET-MAD": {"starts": 5, "forms": 1}, "r²SCAN": {"forms": 1}}, "forms": [{"form": "A", "Ti": {"neighbours_A": {"Mo": [2.74, 2.74, 2.74, 2.74, 2.74, 2.74, 2.74, 2.74, 3.14, 3.14, 3.14, 3.14, 3.14, 3.14]}, "next_atom_beyond_those_A": 4.46, "Voronoi_volume_A3": 15.8, "from_the_nearest_Mo_site_A": 0.0, "Bader_charge_e": 1.21}, "over_the_lowest_form_eV": {"r²SCAN": 0.0}}], "lowest_form_over_the_lowest_state_of_Ti_here_eV": {"r²SCAN": 0.0, "PBEsol": 0.0, "RPBE": 0.0}}, {"defect": "Ti in place of Mo, with one Mo vacancy", "searched": {"PET-MAD": {"starts": 25, "forms": 8, "paths": 19}, "r²SCAN": {"forms": 7, "paths": 3}}, "forms": [{"form": "A", "Ti": {"neighbours_A": {"Mo": [2.74, 2.74, 2.74, 2.74, 2.74, 2.74, 2.75, 2.75, 3.14, 3.14, 3.14, 3.14, 3.15, 3.15]}, "next_atom_beyond_those_A": 4.46, "Voronoi_volume_A3": 15.8, "from_the_nearest_Mo_site_A": 0.0, "Bader_charge_e": 1.21}, "emptiest_Mo_site_before_it_was_emptied": {"neighbours_A": {"Mo": [2.73, 2.73, 2.73, 2.73, 2.73, 2.73, 2.73, 2.73, 3.15, 3.15, 3.15, 3.15, 3.15, 3.15]}, "next_atom_beyond_those_A": 4.46, "Voronoi_volume_A3": 15.6}, "nearest_atom_to_that_site_now_A": 2.71, "Ti_to_that_A": 6.86, "over_the_lowest_form_eV": {"r²SCAN": 0.0}}, {"form": "B", "Ti": {"neighbours_A": {"Mo": [2.74, 2.74, 2.74, 2.74, 2.74, 2.74, 2.74, 2.74, 3.14, 3.14, 3.14, 3.14, 3.17, 3.17]}, "next_atom_beyond_those_A": 4.46, "Voronoi_volume_A3": 15.8, "from_the_nearest_Mo_site_A": 0.0, "Bader_charge_e": 1.19}, "emptiest_Mo_site_before_it_was_emptied": {"neighbours_A": {"Mo": [2.73, 2.73, 2.73, 2.73, 2.73, 2.73, 2.73, 2.73, 3.15, 3.15, 3.15, 3.15, 3.15, 3.15]}, "next_atom_beyond_those_A": 4.46, "Voronoi_volume_A3": 15.6}, "nearest_atom_to_that_site_now_A": 2.71, "Ti_to_that_A": 6.3, "over_the_lowest_form_eV": {"r²SCAN": 0.02}}, {"form": "C", "Ti": {"neighbours_A": {"Mo": [2.74, 2.74, 2.74, 2.74, 2.74, 2.74, 2.75, 2.75, 3.13, 3.13, 3.13, 3.13, 3.15, 3.15]}, "next_atom_beyond_those_A": 4.45, "Voronoi_volume_A3": 15.8, "from_the_nearest_Mo_site_A": 0.01, "Bader_charge_e": 1.21}, "emptiest_Mo_site_before_it_was_emptied": {"neighbours_A": {"Mo": [2.73, 2.73, 2.73, 2.73, 2.73, 2.73, 2.73, 2.73, 3.15, 3.15, 3.15, 3.15, 3.15, 3.15]}, "next_atom_beyond_those_A": 4.46, "Voronoi_volume_A3": 15.6}, "nearest_atom_to_that_site_now_A": 2.7, "Ti_to_that_A": 4.45, "over_the_lowest_form_eV": {"r²SCAN": 0.05}}, {"form": "D", "Ti": {"neighbours_A": {"Mo": [2.72, 2.72, 2.72, 2.76, 2.76, 2.76, 2.82, 3.09, 3.09, 3.09, 3.18, 3.18, 3.18]}, "next_atom_beyond_those_A": 4.36, "Voronoi_volume_A3": 17.5, "from_the_nearest_Mo_site_A": 0.09, "Bader_charge_e": 1.21}, "emptiest_Mo_site_before_it_was_emptied": {"neighbours_A": {"Mo": [2.73, 2.73, 2.73, 2.73, 2.73, 2.73, 2.73, 2.73, 3.15, 3.15, 3.15, 3.15, 3.15, 3.15]}, "next_atom_beyond_those_A": 4.46, "Voronoi_volume_A3": 15.6}, "nearest_atom_to_that_site_now_A": 2.64, "Ti_to_that_A": 2.64, "over_the_lowest_form_eV": {"r²SCAN": 0.14}}], "lowest_form_over_the_lowest_state_of_Ti_here_eV": {"r²SCAN": 3.07, "PBEsol": 2.99, "RPBE": 2.77}, "main_hops": [{"hop": 1, "between_forms": ["D", "D"], "atoms_that_move_A": [["Ti", 2.55]], "Ti_at_the_top": {"neighbours_A": {"Mo": [2.69, 2.69, 2.69, 2.69, 2.69, 2.69]}, "next_atom_beyond_those_A": 3.38, "Voronoi_volume_A3": 19.6, "Bader_charge_e": 1.18}, "top_over_its_two_ends_eV": {"r²SCAN": [1.12, 1.12]}, "top_over_the_lowest_form_eV": {"r²SCAN": 1.26}}, {"hop": 2, "between_forms": ["C", "D"], "atoms_that_move_A": [["Mo", 2.68]], "Mo_at_the_top": {"neighbours_A": {"Mo": [2.65, 2.65, 2.66, 2.69, 2.69, 2.7]}, "next_atom_beyond_those_A": 3.22, "Voronoi_volume_A3": 19.3, "Bader_charge_e": 0.09}, "top_over_its_two_ends_eV": {"r²SCAN": [1.44, 1.35]}, "top_over_the_lowest_form_eV": {"r²SCAN": 1.49}}], "lowest_route_in_any_direction": {"hops_in_a_repeat": 7, "repeat_A": 2.74, "highest_hop": 2, "migration_barrier_eV": {"r²SCAN": 1.49, "PBEsol": 1.4, "RPBE": 1.32}}}, {"defect": "Ti as an interstitial, or on a site beside an interstitial Mo atom", "not_calculated": "The learned potential put this defect's forms, and any routes that it found, over 1 eV above another's."}], "at_the_interface": [{"defect": "Ti on a site", "searched": {"PET-MAD": {"starts": 44, "forms": 28}, "r²SCAN": {"forms": 15}}, "forms": [{"form": "A", "Ti": {"height_A": -3.39, "neighbours_A": {"Mo": [2.68, 2.73, 2.74, 2.74, 2.74, 2.75, 2.75, 2.78, 3.09, 3.13, 3.13, 3.14, 3.14, 3.15]}, "next_atom_beyond_those_A": 4.38, "Voronoi_volume_A3": 15.7, "from_the_nearest_Mo_site_A": 0.01, "Bader_charge_e": 1.2}, "over_the_lowest_form_eV": {"r²SCAN": 0.0}}], "lowest_form_over_the_lowest_state_of_Ti_here_eV": {"r²SCAN": 0.0, "PBEsol": 0.0, "RPBE": 0.0}}, {"defect": "Ti in place of Mo, with one Mo vacancy", "searched": {"PET-MAD": {"starts": 312, "forms": 329, "paths": 828}, "r²SCAN": {"forms": 27, "paths": 19, "further_tops_looked_at": 6}}, "forms": [{"form": "A", "Ti": {"height_A": -3.4, "neighbours_A": {"Mo": [2.72, 2.73, 2.73, 2.73, 2.74, 2.75, 2.76, 2.79, 3.08, 3.11, 3.11, 3.13, 3.15, 3.18]}, "next_atom_beyond_those_A": 4.4, "Voronoi_volume_A3": 15.7, "from_the_nearest_Mo_site_A": 0.02, "Bader_charge_e": 1.2}, "emptiest_Mo_site_before_it_was_emptied": {"height_A": -1.21, "neighbours_A": {"Mo": [2.68, 2.68, 2.69, 2.71, 2.74, 2.75, 3.12, 3.14, 3.19, 3.22], "Ti": [2.73, 3.05, 3.12]}, "next_atom_beyond_those_A": 3.61, "Voronoi_volume_A3": 16.2}, "nearest_atom_to_that_site_now_A": 2.59, "Ti_to_that_A": 4.42, "over_the_lowest_form_eV": {"r²SCAN": 0.0}}, {"form": "B", "Ti": {"height_A": -3.34, "neighbours_A": {"Mo": [2.7, 2.72, 2.73, 2.75, 2.75, 2.79, 2.81, 3.03, 3.04, 3.12, 3.15, 3.17, 3.2]}, "next_atom_beyond_those_A": 4.32, "Voronoi_volume_A3": 17.3, "from_the_nearest_Mo_site_A": 0.1, "Bader_charge_e": 1.19}, "emptiest_Mo_site_before_it_was_emptied": {"height_A": -1.21, "neighbours_A": {"Mo": [2.68, 2.68, 2.69, 2.71, 2.74, 2.75, 3.12, 3.14, 3.19, 3.22], "Ti": [2.73, 3.05, 3.12]}, "next_atom_beyond_those_A": 3.61, "Voronoi_volume_A3": 16.2}, "nearest_atom_to_that_site_now_A": 2.6, "Ti_to_that_A": 2.65, "over_the_lowest_form_eV": {"r²SCAN": 0.03}}, {"form": "C", "Ti": {"height_A": -3.32, "neighbours_A": {"Mo": [2.7, 2.72, 2.75, 2.76, 2.77, 2.79, 2.8, 3.0, 3.05, 3.12, 3.16, 3.18, 3.18]}, "next_atom_beyond_those_A": 4.24, "Voronoi_volume_A3": 17.4, "from_the_nearest_Mo_site_A": 0.11, "Bader_charge_e": 1.2}, "emptiest_Mo_site_before_it_was_emptied": {"height_A": -1.21, "neighbours_A": {"Mo": [2.68, 2.68, 2.69, 2.71, 2.74, 2.75, 3.12, 3.14, 3.19, 3.22], "Ti": [2.73, 3.05, 3.12]}, "next_atom_beyond_those_A": 3.61, "Voronoi_volume_A3": 16.2}, "nearest_atom_to_that_site_now_A": 2.58, "Ti_to_that_A": 2.58, "over_the_lowest_form_eV": {"r²SCAN": 0.04}}, {"form": "D", "Ti": {"height_A": -3.4, "neighbours_A": {"Mo": [2.68, 2.72, 2.73, 2.74, 2.77, 2.78, 2.82, 3.02, 3.08, 3.11, 3.16, 3.17, 3.18]}, "next_atom_beyond_those_A": 4.33, "Voronoi_volume_A3": 17.4, "from_the_nearest_Mo_site_A": 0.1, "Bader_charge_e": 1.2}, "emptiest_Mo_site_before_it_was_emptied": {"height_A": -3.43, "neighbours_A": {"Mo": [2.7, 2.71, 2.72, 2.72, 2.73, 2.73, 2.74, 2.78, 3.13, 3.13, 3.14, 3.15, 3.16, 3.16]}, "next_atom_beyond_those_A": 4.43, "Voronoi_volume_A3": 15.6}, "nearest_atom_to_that_site_now_A": 2.63, "Ti_to_that_A": 2.63, "over_the_lowest_form_eV": {"r²SCAN": 0.28}}, {"form": "E", "Ti": {"height_A": -3.43, "neighbours_A": {"Mo": [2.71, 2.72, 2.72, 2.72, 2.75, 2.81, 2.82, 3.06, 3.1, 3.11, 3.16, 3.16, 3.19]}, "next_atom_beyond_those_A": 4.33, "Voronoi_volume_A3": 17.5, "from_the_nearest_Mo_site_A": 0.1, "Bader_charge_e": 1.19}, "emptiest_Mo_site_before_it_was_emptied": {"height_A": -3.4, "neighbours_A": {"Mo": [2.68, 2.71, 2.73, 2.73, 2.73, 2.73, 2.73, 2.76, 3.12, 3.13, 3.14, 3.14, 3.15, 3.16]}, "next_atom_beyond_those_A": 4.39, "Voronoi_volume_A3": 15.6}, "nearest_atom_to_that_site_now_A": 2.64, "Ti_to_that_A": 2.64, "over_the_lowest_form_eV": {"r²SCAN": 0.42}}], "lowest_form_over_the_lowest_state_of_Ti_here_eV": {"r²SCAN": 2.88, "PBEsol": 2.87, "RPBE": 2.62}, "main_hops": [{"hop": 1, "between_forms": ["one that isn't listed", "D"], "atoms_that_move_A": [["Mo", 2.67]], "Mo_at_the_top": {"height_A": -2.66, "neighbours_A": {"Mo": [2.62, 2.66, 2.67, 2.75, 2.83, 3.1, 3.11, 3.15], "Ti": [2.64]}, "next_atom_beyond_those_A": 3.54, "Voronoi_volume_A3": 18.9, "Bader_charge_e": -0.04}, "top_over_the_lowest_form_eV": {"r²SCAN": 1.39}}, {"hop": 2, "between_forms": ["one that isn't listed", "one that isn't listed"], "atoms_that_move_A": [["Ti", 2.55]], "Ti_at_the_top": {"height_A": -3.37, "neighbours_A": {"Mo": [2.61, 2.67, 2.67, 2.69, 2.7, 2.71]}, "next_atom_beyond_those_A": 3.31, "Voronoi_volume_A3": 19.5, "Bader_charge_e": 1.17}, "top_over_the_lowest_form_eV": {"r²SCAN": 1.4}}, {"hop": 3, "between_forms": ["one that isn't listed", "one that isn't listed"], "atoms_that_move_A": [["Mo", 2.77]], "Mo_at_the_top": {"height_A": -2.64, "neighbours_A": {"Mo": [2.62, 2.64, 2.69, 2.75, 2.86, 3.1, 3.11, 3.18], "Ti": [2.67]}, "next_atom_beyond_those_A": 3.49, "Voronoi_volume_A3": 19.1, "Bader_charge_e": -0.02}, "top_over_the_lowest_form_eV": {"r²SCAN": 1.43}}, {"hop": 4, "between_forms": ["D", "E"], "atoms_that_move_A": [["Ti", 2.55]], "Ti_at_the_top": {"height_A": -3.39, "neighbours_A": {"Mo": [2.61, 2.68, 2.68, 2.68, 2.69, 2.7]}, "next_atom_beyond_those_A": 3.33, "Voronoi_volume_A3": 19.4, "Bader_charge_e": 1.16}, "top_over_its_two_ends_eV": {"r²SCAN": [1.18, 1.04]}, "top_over_the_lowest_form_eV": {"r²SCAN": 1.47}}], "lowest_route_along_[-111]": {"hops_in_a_repeat": 19, "repeat_A": {"[-111]": 7.28, "[1-12]": 2.57}, "highest_hop": 4, "migration_barrier_eV": {"r²SCAN": 1.47, "PBEsol": 1.39, "RPBE": 1.32}}, "lowest_route_along_[1-12]": {"hops_in_a_repeat": 19, "repeat_A": {"[-111]": 7.28, "[1-12]": 2.57}, "highest_hop": 4, "migration_barrier_eV": {"r²SCAN": 1.47, "PBEsol": 1.39, "RPBE": 1.32}}}, {"defect": "Ti as an interstitial, or on a site beside an interstitial Mo atom", "not_calculated": "The learned potential put this defect's forms, and any routes that it found, over 1 eV above another's."}], "result": {"in the perfect crystal": {"carried_in_r²SCAN_by": "Ti in place of Mo, with one Mo vacancy", "activation_energy_eV": {"r²SCAN": 4.56, "PBEsol": 4.38, "RPBE": 4.09}}, "along [-111]": {"carried_in_r²SCAN_by": "Ti in place of Mo, with one Mo vacancy", "activation_energy_eV": {"r²SCAN": 4.35, "PBEsol": 4.26, "RPBE": 3.93}}, "along [1-12]": {"carried_in_r²SCAN_by": "Ti in place of Mo, with one Mo vacancy", "activation_energy_eV": {"r²SCAN": 4.35, "PBEsol": 4.26, "RPBE": 3.93}}, "segregation_energy_eV_negative_if_bound": {"r²SCAN": 0.16, "PBEsol": 0.14, "RPBE": 0.15}, "easiest_top_over_the_lowest_state_in_the_perfect_crystal_eV": {"r²SCAN": 4.51, "PBEsol": 4.4, "RPBE": 4.08}, "easiest_direction_less_the_perfect_crystal_eV": {"r²SCAN": -0.21, "PBEsol": -0.13, "RPBE": -0.16}, "agreement": "The methods agree on the sign. In r²SCAN, PBEsol and RPBE the activation energy is lower along the interface. They span 0.08 eV, or 38% of the largest.", "with_the_segregation_energy_counted": {"about": "That difference plus the segregation energy is the change in the activation energy of the flux of Ti, while it's dilute and in equilibrium with the perfect crystal. A strongly bound one soon fills its sites, and then gains less.", "easiest_direction_less_the_perfect_crystal_eV": {"r²SCAN": -0.05, "PBEsol": 0.01, "RPBE": -0.01}, "agreement": "In r²SCAN, PBEsol and RPBE the difference is within 0.05 eV of zero."}, "second_code": "On the same structures and the relaxations' k-points, r²SCAN gives the easiest route a migration barrier of 1.49 eV in our DFT code and 1.49 eV in VASP, 0% apart.", "log10_rates": {"about": "The common logarithm of (kT/h) exp(−E/kT), per second, with that activation energy as E. The prefactor is assumed, and entropies and correlation are left out, so it may be off by a few powers of ten.", "at_100_C": {"easiest direction": {"r²SCAN": -45.9, "PBEsol": -44.6, "RPBE": -40.2, "spread": 5.7}, "perfect crystal": {"r²SCAN": -48.7, "PBEsol": -46.3, "RPBE": -42.3, "spread": 6.4}}, "at_400_C": {"easiest direction": {"r²SCAN": -19.4, "PBEsol": -18.7, "RPBE": -16.3, "spread": 3.1}, "perfect crystal": {"r²SCAN": -21.0, "PBEsol": -19.6, "RPBE": -17.5, "spread": 3.5}}}}, "structures": {"of": "Ti in place of Mo, with one Mo vacancy, at the interface, relaxed in r²SCAN", "cell_A": [[7.2762, 2.5725, 0.0], [-1.819, 12.8626, 0.0], [1.4082, 1.3979, 23.1221]], "interface_at_z_A": 11.56, "symbols": "N N N N N N N N N N N N N Ti Ti Ti Ti Ti Ti Ti Ti Ti Ti Ti Ti Ti Mo Mo Mo Mo Mo Mo Mo Mo Mo Mo Mo Mo Mo Mo Ti Ti Ti Ti Ti Ti Ti Ti Ti Ti Ti Ti Ti N N N N N N N N N N N N N Ti Ti Ti Ti Ti Ti Ti Ti Ti Ti Ti Ti Ti N N N N N N N N N N N N N Ti Ti Ti Ti Ti Ti Ti Ti Ti Ti Ti Ti Ti Mo Mo Mo Mo Mo Mo Mo Mo Mo Mo Mo Mo Mo Mo Mo Mo Mo Mo Mo Mo Mo Mo Mo Mo Mo Mo Mo Mo Mo Mo Mo Mo Mo Mo Mo Mo Mo Mo Mo Mo Mo Mo Mo Mo Mo Mo Mo Mo Mo Mo Mo Mo Mo Mo Mo Mo Mo Mo Mo Mo Mo Mo Mo Mo Mo Mo Mo Mo Ti", "lowest_form_A": [[0.02, 13.75, 18.85], [1.5, 11.16, 18.86], [6.19, 3.46, 18.85], [5.85, 13.73, 18.86], [7.36, 11.15, 18.87], [1.68, 6.02, 18.86], [2.94, 13.74, 18.85], [4.42, 11.15, 18.86], [5.99, 8.58, 18.86], [7.6, 6.03, 18.85], [3.03, 8.58, 18.87], [4.64, 6.02, 18.85], [3.26, 3.46, 18.85], [1.85, 2.61, 20.04], [1.47, 12.88, 20.05], [6.18, 5.19, 20.03], [5.85, 15.46, 20.05], [-0.0, 10.3, 20.05], [1.55, 7.74, 20.03], [4.77, 2.6, 20.05], [4.37, 12.88, 20.05], [5.86, 10.31, 20.04], [7.5, 7.76, 20.02], [2.92, 10.3, 20.05], [4.52, 7.74, 20.02], [3.21, 5.19, 20.02], [-0.44, 14.19, 22.39], [3.23, 3.9, 22.43], [2.43, 6.52, 22.39], [1.53, 9.12, 22.4], [0.56, 11.66, 22.37], [5.93, 3.9, 22.41], [5.13, 6.5, 22.4], [4.26, 9.12, 22.4], [3.32, 11.68, 22.38], [2.31, 14.2, 22.38], [7.82, 6.48, 22.42], [6.98, 9.1, 22.39], [6.07, 11.69, 22.39], [5.07, 14.22, 22.37], [4.4, 12.9, 12.77], [5.99, 10.31, 12.74], [1.4, 12.9, 12.72], [3.0, 10.31, 12.66], [4.66, 7.75, 12.73], [6.18, 5.18, 12.73], [0.04, 10.31, 12.74], [1.7, 7.75, 12.75], [3.27, 5.17, 12.72], [4.71, 2.59, 12.72], [0.34, 5.18, 12.73], [1.8, 2.6, 12.72], [5.79, 15.47, 12.74], [2.94, 12.04, 13.86], [4.52, 9.48, 13.89], [0.01, 12.03, 13.93], [1.58, 9.47, 13.9], [3.17, 6.91, 13.9], [4.7, 4.32, 13.92], [5.9, 12.03, 13.93], [0.22, 6.9, 13.91], [1.77, 4.33, 13.92], [3.25, 1.74, 13.93], [6.11, 6.91, 13.91], [7.61, 4.32, 13.93], [4.36, 14.6, 13.94], [2.91, 13.74, 15.12], [4.44, 11.18, 15.11], [-0.02, 13.75, 15.13], [1.53, 11.18, 15.1], [3.09, 8.62, 15.12], [4.63, 6.05, 15.13], [5.85, 13.74, 15.14], [0.14, 8.61, 15.13], [1.7, 6.05, 15.13], [3.22, 3.47, 15.13], [6.03, 8.62, 15.13], [7.57, 6.04, 15.13], [6.15, 3.46, 15.13], [1.48, 12.88, 16.39], [3.01, 10.32, 16.39], [5.83, 15.46, 16.39], [0.07, 10.31, 16.39], [1.63, 7.75, 16.38], [3.2, 5.17, 16.38], [4.41, 12.88, 16.39], [5.95, 10.32, 16.38], [7.52, 7.75, 16.38], [1.79, 2.6, 16.38], [4.58, 7.75, 16.38], [6.13, 5.17, 16.38], [4.72, 2.6, 16.39], [1.47, 14.6, 17.65], [2.98, 12.02, 17.65], [7.63, 4.32, 17.66], [0.05, 12.02, 17.65], [1.56, 9.44, 17.64], [3.12, 6.88, 17.64], [4.4, 14.6, 17.65], [5.9, 12.01, 17.65], [7.45, 9.44, 17.64], [1.75, 4.31, 17.65], [4.5, 9.44, 17.64], [6.07, 6.88, 17.64], [4.69, 4.32, 17.65], [4.6, 14.1, 1.48], [0.96, 1.24, 1.5], [0.06, 3.82, 1.53], [6.44, 8.96, 1.5], [5.52, 11.54, 1.47], [1.87, 14.1, 1.49], [2.78, 3.82, 1.52], [1.9, 6.39, 1.51], [0.98, 8.97, 1.48], [0.05, 11.54, 1.47], [5.5, 3.81, 1.51], [4.62, 6.39, 1.53], [3.71, 8.96, 1.48], [2.79, 11.54, 1.47], [3.69, 12.82, 3.71], [5.51, 15.39, 3.72], [6.43, 5.1, 3.74], [5.51, 7.68, 3.73], [4.61, 10.25, 3.72], [0.96, 12.81, 3.72], [1.88, 2.52, 3.73], [0.97, 5.1, 3.74], [0.06, 7.67, 3.71], [-0.85, 10.25, 3.71], [4.61, 2.52, 3.73], [3.7, 5.1, 3.74], [2.78, 7.68, 3.73], [1.88, 10.25, 3.71], [2.79, 11.53, 5.95], [4.61, 14.09, 5.97], [5.52, 3.8, 5.98], [4.6, 6.38, 5.97], [3.7, 8.96, 5.94], [0.07, 11.53, 5.94], [0.98, 1.23, 5.98], [0.06, 3.81, 5.97], [6.42, 8.96, 5.96], [5.51, 11.53, 5.92], [1.89, 14.1, 5.96], [2.79, 3.81, 5.98], [1.88, 6.38, 5.96], [0.97, 8.97, 5.96], [1.91, 10.24, 8.17], [3.73, 12.81, 8.18], [4.63, 2.51, 8.22], [3.69, 5.09, 8.2], [2.75, 7.67, 8.18], [5.55, 15.4, 8.2], [6.43, 5.08, 8.21], [5.49, 7.66, 8.18], [4.57, 10.26, 8.16], [1.03, 12.79, 8.21], [1.9, 2.52, 8.21], [0.95, 5.09, 8.2], [0.03, 7.65, 8.15], [0.87, 8.94, 10.38], [5.42, 11.55, 10.38], [2.0, 14.1, 10.39], [2.78, 3.79, 10.41], [1.78, 6.34, 10.39], [4.74, 14.12, 10.4], [5.55, 3.81, 10.42], [4.53, 6.35, 10.39], [3.61, 8.92, 10.39], [0.23, 11.58, 10.38], [1.05, 1.24, 10.41], [7.29, 6.36, 10.4], [6.33, 8.93, 10.38], [-0.82, 10.25, 8.16]], "top_of_the_easiest_route_A": [[0.02, 13.75, 18.85], [1.5, 11.16, 18.86], [6.19, 3.46, 18.85], [5.85, 13.73, 18.86], [7.36, 11.15, 18.87], [1.68, 6.02, 18.86], [2.94, 13.74, 18.85], [4.42, 11.15, 18.86], [5.99, 8.58, 18.86], [7.6, 6.03, 18.85], [3.03, 8.58, 18.87], [4.64, 6.02, 18.85], [3.26, 3.46, 18.85], [1.85, 2.61, 20.04], [1.47, 12.88, 20.05], [6.18, 5.19, 20.03], [5.85, 15.46, 20.05], [-0.0, 10.3, 20.05], [1.55, 7.74, 20.03], [4.77, 2.6, 20.05], [4.37, 12.88, 20.05], [5.86, 10.31, 20.04], [7.5, 7.76, 20.02], [2.92, 10.3, 20.05], [4.52, 7.74, 20.02], [3.21, 5.19, 20.02], [-0.44, 14.19, 22.39], [3.23, 3.9, 22.43], [2.43, 6.52, 22.39], [1.53, 9.12, 22.4], [0.56, 11.66, 22.37], [5.93, 3.9, 22.41], [5.13, 6.5, 22.4], [4.26, 9.12, 22.4], [3.32, 11.68, 22.38], [2.31, 14.2, 22.38], [7.82, 6.48, 22.42], [6.98, 9.1, 22.39], [6.07, 11.69, 22.39], [5.07, 14.22, 22.37], [4.37, 12.89, 12.74], [6.03, 10.32, 12.75], [1.44, 12.87, 12.74], [3.06, 10.29, 12.77], [4.69, 7.75, 12.72], [6.18, 5.17, 12.71], [0.07, 10.29, 12.77], [1.72, 7.74, 12.75], [3.28, 5.18, 12.72], [4.71, 2.59, 12.71], [0.35, 5.18, 12.72], [1.81, 2.6, 12.72], [5.79, 15.46, 12.73], [2.96, 12.02, 13.93], [4.56, 9.47, 13.92], [0.02, 12.02, 13.93], [1.59, 9.46, 13.93], [3.19, 6.9, 13.91], [4.7, 4.32, 13.91], [5.91, 12.03, 13.93], [0.24, 6.9, 13.91], [1.78, 4.33, 13.91], [3.26, 1.74, 13.92], [6.13, 6.9, 13.9], [7.62, 4.32, 13.92], [4.36, 14.6, 13.92], [2.92, 13.74, 15.12], [4.47, 11.18, 15.14], [-0.01, 13.74, 15.12], [1.53, 11.17, 15.14], [3.1, 8.61, 15.14], [4.64, 6.04, 15.12], [5.86, 13.74, 15.13], [0.15, 8.6, 15.14], [1.71, 6.04, 15.13], [3.23, 3.46, 15.12], [6.04, 8.61, 15.13], [7.58, 6.04, 15.12], [6.15, 3.46, 15.12], [1.48, 12.89, 16.39], [3.02, 10.31, 16.4], [5.83, 15.46, 16.39], [0.07, 10.31, 16.4], [1.64, 7.74, 16.39], [3.2, 5.17, 16.38], [4.41, 12.89, 16.4], [5.96, 10.31, 16.39], [7.54, 7.74, 16.38], [1.8, 2.6, 16.38], [4.59, 7.74, 16.38], [6.14, 5.17, 16.38], [4.72, 2.6, 16.39], [1.47, 14.6, 17.65], [2.98, 12.02, 17.65], [7.63, 4.32, 17.65], [0.05, 12.02, 17.65], [1.57, 9.44, 17.65], [3.12, 6.87, 17.64], [4.4, 14.6, 17.65], [5.91, 12.01, 17.65], [7.45, 9.44, 17.64], [1.75, 4.31, 17.64], [4.51, 9.44, 17.64], [6.08, 6.88, 17.64], [4.69, 4.31, 17.65], [4.59, 14.11, 1.48], [0.94, 1.25, 1.5], [0.05, 3.82, 1.53], [6.44, 8.96, 1.49], [5.52, 11.54, 1.47], [1.85, 14.11, 1.48], [2.76, 3.82, 1.52], [1.89, 6.39, 1.51], [0.97, 8.97, 1.47], [0.04, 11.54, 1.47], [5.49, 3.82, 1.52], [4.6, 6.39, 1.53], [3.71, 8.97, 1.49], [2.78, 11.55, 1.46], [3.68, 12.83, 3.68], [5.49, 15.39, 3.73], [6.41, 5.1, 3.74], [5.5, 7.68, 3.73], [4.6, 10.24, 3.69], [0.94, 12.83, 3.7], [1.87, 2.52, 3.74], [0.95, 5.11, 3.74], [0.06, 7.67, 3.7], [-0.86, 10.25, 3.69], [4.59, 2.53, 3.73], [3.68, 5.11, 3.75], [2.78, 7.68, 3.73], [1.86, 10.25, 3.7], [2.74, 11.52, 5.87], [4.59, 14.07, 5.97], [5.5, 3.81, 5.98], [4.58, 6.4, 5.97], [3.67, 9.0, 5.97], [0.04, 11.55, 5.92], [0.95, 1.24, 5.97], [0.03, 3.82, 5.97], [6.38, 8.98, 5.98], [5.52, 11.56, 5.86], [1.89, 14.09, 5.98], [2.76, 3.82, 5.97], [1.85, 6.39, 5.97], [0.95, 8.95, 5.91], [1.78, 10.25, 8.13], [4.6, 2.53, 8.19], [3.66, 5.08, 8.2], [2.73, 7.71, 8.16], [-0.78, 10.26, 8.13], [5.5, 15.36, 8.18], [6.4, 5.11, 8.2], [5.45, 7.68, 8.18], [1.02, 12.81, 8.17], [1.86, 2.51, 8.2], [0.92, 5.11, 8.19], [-0.04, 7.69, 8.15], [0.88, 8.94, 10.42], [2.72, 11.56, 10.43], [1.95, 14.12, 10.36], [2.74, 3.8, 10.4], [1.77, 6.36, 10.38], [5.43, 11.51, 10.44], [4.66, 14.09, 10.33], [5.52, 3.81, 10.4], [4.5, 6.36, 10.37], [3.57, 8.98, 10.36], [0.06, 11.58, 10.38], [0.99, 1.25, 10.4], [7.26, 6.38, 10.4], [6.28, 8.94, 10.34], [4.15, 11.52, 8.17]]}, "run_times": ["search for forms and paths on the learned potential PET-MAD, 21 runs (127 to 175 atoms): 2 to 3,904 s each on 8 vCPUs (AMD EPYC, Intel Xeon).", "search for forms and paths on the learned potential PET-MAD, 2 runs (174 to 176 atoms): 3,021 to 7,810 s each on 16 vCPUs (AMD EPYC, Intel Xeon).", "r²SCAN relaxations of forms, paths and saddles in our DFT code, 61 runs (174 to 175 atoms): 367 to 2,211 s each on 16 vCPUs (AMD EPYC, AMD EPYC 9755, Intel Xeon, Intel Xeon 6975P-C).", "r²SCAN single point, with a search for lower electronic states, in our DFT code, 17 runs (127 to 175 atoms): 38 to 64 s each on one H100.", "PBEsol stresses of the perfect crystal, for its lattice, in our DFT code (1 atoms): 5 s on 16 vCPUs (AMD EPYC).", "PBEsol single point, with a search for lower electronic states, in our DFT code, 9 runs (127 to 175 atoms): 29 to 36 s each on one H100.", "RPBE stresses of the perfect crystal, for its lattice, in our DFT code (1 atoms): 4 s on 16 vCPUs (AMD EPYC).", "RPBE single point, with a search for lower electronic states, in our DFT code, 9 runs (127 to 175 atoms): 18 to 32 s each on one H100.", "r²SCAN single point, with a search for lower electronic states, in our DFT code (175 atoms): 56 s on one H200.", "PBEsol single point, with a search for lower electronic states, in our DFT code (175 atoms): 27 s on one H200.", "RPBE single point, with a search for lower electronic states, in our DFT code (175 atoms): 27 s on one H200.", "r²SCAN relaxations of forms, paths and saddles in our DFT code, 9 runs (127 to 128 atoms): 319 to 1,730 s each on 8 vCPUs (AMD EPYC, Intel Xeon).", "r²SCAN single point, with a search for lower electronic states, in our DFT code (128 atoms): 387 s on 16 vCPUs (AMD EPYC).", "PBEsol single point, with a search for lower electronic states, in our DFT code (128 atoms): 217 s on 16 vCPUs (AMD EPYC).", "RPBE single point, with a search for lower electronic states, in our DFT code (128 atoms): 160 s on 16 vCPUs (AMD EPYC)."]}